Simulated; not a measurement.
{"formula": "Ba6Sc2Ti4O17", "space_group": "P6_3/mmc", "property": "lattice thermal conductivity", "of": {"temperature_K": 300}, "method": {"name": "harmonic phonons by finite displacements in r²SCAN", "program": "Our DFT code for the forces and phonopy 4.13 for the interpolation, with our own scripts for the force constants and sums", "known_error": "In our tests of r²SCAN, 11 of 136 crystals with a measured structure had an imaginary mode, and in 7 crystals whose lowest mode was at 20i to 73i cm⁻¹, VASP's lay within 9 cm⁻¹ of it."}, "notes": ["The remaining notes are on the crystal's structure and ground state.", "In a wide-gap oxide of Ti, V, Nb, Ta, Mo or W, the gap in r²SCAN is typically 0 to 15% below the measured edge of absorption, by our tests."], "caution": "Some of these results are doubtful; see the notes after them.", "values": {"conductivity_W_per_m_K": null}, "structure": {"cell": {"a": 5.827, "c": 29.142}, "sites": [["Ba", "2a", 0, 0, 0], ["Ba", "2b", 0, 0, 0.25], ["Ba", "4f", "1/3", "2/3", 0.09], ["Ba", "4f", "1/3", "2/3", 0.681], ["Sc", "4e", 0, 0, 0.1281], ["Ti", "4f", "1/3", "2/3", 0.2033], ["Ti", "4f", "1/3", "2/3", 0.5577], ["O", "4f", "1/3", "2/3", 0.0027], ["O", "6h", 0.4823, 0.9646, 0.25], ["O", "12k", 0.165, 0.33, 0.5811], ["O", "12k", 0.171, 0.342, 0.1682]], "relaxed_in": "r²SCAN", "starting_structure": "a guess, made by putting other elements into another crystal's structure, and relaxing or resizing it with learned potentials"}, "ground_state": {"method": "r²SCAN", "program": "our DFT code", "energy_above_hull_meV_per_atom": 0, "magnetic_order": "none"}, "notes_on_the_results": {"notes": ["No conductivity was calculated, since the Boltzmann equation needs every phonon to be real.", "There are imaginary modes at 2 of the 4 wavevectors that were calculated. The lowest calculated mode is 72i cm⁻¹ at Γ. It has 63% of its kinetic energy on O and 37% on Ba, and moves the atoms mostly perpendicular to c. O moves furthest. So the crystal would distort at 0 K, unless zero-point motion prevents it. Heat can make such a structure stable, which harmonic phonons can't show."]}, "run_times": {"this_property": ["Our DFT code, r²SCAN single point, 94 runs: from 22 s (58 atoms, 72 k-points) to 9.2 min (116 atoms, 36 k-points) on 16 vCPUs, summing to 4.4 h.", "Our DFT code, r²SCAN DFPT permittivity and Born charges with their ground state (58 atoms, 16 k-points, further k-points of its own for the field's response): 2.1 min on 16 vCPUs (Intel Xeon).", "phonopy, phonon spectrum and thermal properties from given force constants (58 atoms): 12 s on 4 vCPUs (AMD EPYC).", "phonopy, phonon density of states from given force constants (58 atoms): 5 s on 4 vCPUs (AMD EPYC).", "Together these used 71 vCPU-hours."]}}